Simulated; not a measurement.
{"material": "P6₃/mmc WSe₂(0001) on R-3m Sr₃V₂O₈(0001)", "family": "junctions of semiconductors and insulators", "design": {"substrate": "Sr3V2O8", "film": "WSe2", "fit": 1}, "method": "One abrupt interface between two stoichiometric slabs in vacuum, at 0 K, with the film strained to the substrate. Indices are on the axes of each space group's standard setting. Each crystal was relaxed beforehand in r²SCAN+rVV10 in VASP. The learned potential PET-MAD ranked its faces and endings, and with D3 chose the arrangement, and but for magnetic metals and some other magnets set the film's thinning and inner displacements and each slab's far face, which DFT holds as they are. r²SCAN+rVV10 in our DFT code (PAW, 480 eV, dipole correction) relaxed up to 6 Å on each side of the interface, and the same atoms of each slab alone, for up to three pairs of endings. The values are those of the pair with the highest work of separation less the cost of its two cuts, which is the potential's less what the bare slabs gain in DFT. Band edges are those of the unstrained bulk crystals in HSE06, plus any spin–orbit shift from r²SCAN in VASP, lined up by the atoms' potentials in each slab's middle, and followed to the interface along any field there.", "check_against_measurements": {"summary": "The valence offsets were compared with published measurements on 103 pairs, whatever face was measured, and the conduction offsets on 40, many of them derived from measured gaps. They were 0.91 and 0.93 eV off (root mean square). Half of the valence offsets were within 0.38 eV, but 19 missed by over 1 eV, and the worst by 3.9 eV. Sorted afterwards, those with a face that is said to be made neutral by a partly filled plane, or with a warning of a field, did no better than predicting no change, and those with a gap of over 6 eV were about 1.2 eV off. The work and the dipole are unchecked. About a fifth of the library was added after this comparison: most of its magnets, ordered alloys and semimetals, every crystal of over 24 atoms, and those with Pr, Nd or a noble gas.", "properties": {"valence offset": {"bar": "missed, with a mean error in a change of 0.92 eV, against a bar of 0.35 and 1.76 for predicting no change", "least_change_taken_as_resolved": "0.95 eV"}, "conduction offset": {"bar": "missed, with a mean error in a change of 0.70 eV, against a bar of 0.35 and 1.42 for predicting no change", "least_change_taken_as_resolved": "0.95 eV"}}}, "known_limit": "Our DFT code often warns that a k-mesh, which is shifted off Γ, lacks the crystal's symmetry. For 107 bulk crystals with that warning, the HSE06 gaps were within 0.1 eV of VASP's. Its effect on the slabs is untested.", "warnings": ["Nothing tests how far the two crystals would react in time, or whether this interface could be grown. Other faces, endings or oxygen contents can give very different values."], "substrate": {"formula": "Sr3V2O8", "space_group": "R-3m", "lattice_lengths_A": [5.579, 5.579, 20.135], "face": "(0001)", "cells_in_the_ending": 1, "outer_planes_before_relaxing": "Sr, O₃ at 0.6 Å, V at 1.2 Å, SrO at 2.5 Å", "on_the_relaxed_bare_face": "each element's outermost atom lies at a depth of 0.0 Å for Sr, 0.2 Å for O and 1.0 Å for V", "hse06_gap_eV": 5.23, "r2scan_rvv10_gap_without_spin_orbit_coupling_eV": 4.06, "spin_orbit_coupling_included": true, "bare_ionisation_energy_eV": 5.37, "bare_electron_affinity_eV": 0.14}, "film": {"formula": "WSe2", "space_group": "P6_3/mmc", "lattice_lengths_A": [3.299, 3.299, 13.083], "face": "(0001)", "cells_in_the_ending": 1, "outer_planes_before_relaxing": "Se, W at 1.7 Å", "on_the_relaxed_bare_face": "each element's outermost atom lies at a depth of 0.0 Å for Se and 1.7 Å for W", "note": "The lattice lengths are the unstrained crystal's, and the bare levels the strained film's.", "hse06_gap_eV": 1.42, "r2scan_rvv10_gap_without_spin_orbit_coupling_eV": 1.12, "spin_orbit_coupling_included": true, "bare_ionisation_energy_eV": 5.0, "bare_electron_affinity_eV": 3.58}, "fit": "3 cells of WSe₂(0001) on 1 of Sr₃V₂O₈(0001), with [01-10] along [1-210], in 27.0 Å² and 75 atoms; the film is strained by −2.4% and −2.4% in the plane and +1.5% along its normal", "values": {"valence_offset_eV": 0.81, "conduction_offset_eV": -3.01, "work_of_separation_J_per_m2": 0.39, "shortest_distance_across_A": 3.32, "interface_dipole_eV": 0.43, "alignment": "straddling (type I), with the lower conduction edge in WSe₂ and the higher valence edge in WSe₂"}, "standard_errors": {}, "definitions": {"valence_offset_eV": "The film's valence edge less the substrate's.", "conduction_offset_eV": "The film's conduction edge less the substrate's.", "work_of_separation_J_per_m2": "The energy to part the interface into two relaxed slabs, with the film still strained.", "shortest_distance_across_A": "The shortest distance between an atom of the substrate and one of the film.", "interface_dipole_eV": "How far joining raises the film's levels against the substrate's, from where a common vacuum level puts them."}, "search": ["the learned potential PET-MAD, with D3's dispersion, relaxed 32 placings, and has a work of separation of 0.49 J/m² for this one", "Sr₃V₂O₈ ends, before relaxing and in one cell of its face, in Sr, O₃ at 0.6 Å, V at 1.2 Å, SrO at 2.5 Å", "WSe₂ ends, before relaxing and in one cell of its face, in Se, W at 1.7 Å"], "other_endings": [], "bonding": "shortest distance across 3.32 Å (Se–O, the film's atom first); contacts within 1.17 times their covalent radii and 0.7 Å of both atoms' shortest: Se–Sr 11.1 per nm² at 3.38–3.44 Å", "structure": {"cell_A": [[5.579, 0.0, 0.0], [-2.789, 4.831, 0.0], [0.0, 0.0, 60.48]], "symbols": "Sr O O O V O Sr O V O O O Sr Sr O O O V O Sr O V O O O Sr Sr O O O V O Sr O V O O O Sr Se W Se Se W Se Se W Se Se W Se Se W Se Se W Se Se W Se Se W Se Se W Se Se W Se Se W Se Se W Se", "substrate_atoms": 39, "positions_from_the_learned_potential_A": [[5.48, 0.01, 7.94], [4.23, 2.18, 8.37], [1.51, 2.73, 8.57], [2.42, 0.12, 8.18], [2.74, 1.61, 8.95], [-2.6, 4.67, 10.22], [-0.16, 3.41, 10.35], [2.88, 1.29, 10.62], [5.57, 0.0, 11.89], [1.4, 3.99, 12.43], [-1.42, 4.08, 12.56], [-0.07, 1.63, 12.39], [2.79, 1.61, 13.03], [0.0, 3.22, 14.45], [1.4, 0.81, 15.05], [4.18, 0.81, 15.05], [2.79, 3.22, 15.05], [2.79, 4.83, 15.64], [-0.0, 3.22, 16.86], [2.79, 1.61, 17.1], [2.79, 4.83, 17.34], [-0.0, 3.22, 18.56], [4.18, 2.42, 19.15], [1.4, 2.42, 19.15], [2.79, 0.0, 19.15], [2.79, 4.83, 19.75], [2.79, 1.61, 21.17], [1.43, 3.99, 21.75], [-1.37, 4.12, 21.82], [-0.05, 1.66, 21.63], [0.0, 3.22, 22.3], [3.04, 1.39, 23.57], [-0.09, 0.24, 23.85], [0.07, 2.97, 23.97], [2.82, 1.66, 25.24], [1.58, 0.63, 25.8], [4.27, 1.21, 26.01], [2.45, 3.28, 25.64], [0.03, 3.31, 26.28], [-0.03, 3.28, 52.54], [0.89, 1.67, 50.85], [-0.03, 3.28, 49.16], [0.89, 1.68, 45.83], [-0.04, 3.29, 44.14], [0.89, 1.68, 42.45], [-0.04, 3.29, 39.19], [0.89, 1.68, 37.5], [-0.04, 3.29, 35.8], [0.9, 1.68, 32.48], [-0.04, 3.29, 30.8], [0.9, 1.68, 29.11], [-0.03, 0.06, 52.54], [3.68, 3.28, 50.85], [5.54, 0.06, 49.16], [-1.9, 3.29, 45.83], [-0.04, 0.07, 44.14], [3.68, 3.29, 42.45], [-0.04, 0.07, 39.19], [-1.9, 3.29, 37.5], [-0.04, 0.07, 35.8], [-1.9, 3.29, 32.48], [-0.03, 0.07, 30.79], [-1.9, 3.29, 29.1], [2.76, 1.67, 52.54], [3.68, 0.06, 50.85], [2.75, 1.67, 49.16], [3.68, 0.07, 45.83], [2.75, 1.68, 44.14], [3.68, 0.07, 42.45], [2.75, 1.68, 39.19], [3.68, 0.07, 37.5], [2.75, 1.68, 35.8], [3.68, 0.07, 32.48], [2.75, 1.68, 30.79], [3.69, 0.07, 29.11]], "relaxed_positions_A": [[5.48, 0.01, 7.94], [4.23, 2.18, 8.37], [1.51, 2.73, 8.57], [2.42, 0.12, 8.18], [2.74, 1.61, 8.95], [-2.6, 4.67, 10.22], [-0.16, 3.41, 10.35], [2.88, 1.29, 10.62], [5.57, 0.0, 11.89], [1.4, 3.99, 12.43], [-1.42, 4.08, 12.56], [-0.07, 1.63, 12.39], [2.79, 1.61, 13.03], [0.0, 3.22, 14.45], [1.4, 0.81, 15.05], [4.18, 0.81, 15.05], [2.79, 3.22, 15.05], [2.79, 4.83, 15.64], [0.0, 3.22, 16.86], [2.79, 1.61, 17.1], [2.79, 4.83, 17.34], [0.0, 3.22, 18.56], [4.18, 2.42, 19.15], [1.4, 2.42, 19.15], [2.79, 0.0, 19.15], [2.79, 4.83, 19.75], [2.79, 1.61, 21.17], [1.44, 3.98, 21.77], [-1.36, 4.12, 21.81], [-0.06, 1.65, 21.64], [0.01, 3.22, 22.3], [3.01, 1.37, 23.59], [-0.08, 0.23, 23.84], [0.05, 2.97, 23.98], [2.82, 1.65, 25.27], [1.58, 0.65, 25.86], [4.27, 1.19, 26.04], [2.47, 3.28, 25.67], [0.03, 3.31, 26.25], [-0.03, 3.28, 52.5], [0.89, 1.67, 50.81], [-0.04, 3.28, 49.11], [0.89, 1.68, 45.79], [-0.04, 3.29, 44.1], [0.89, 1.68, 42.4], [-0.04, 3.29, 39.15], [0.89, 1.68, 37.45], [-0.04, 3.29, 35.76], [0.89, 1.68, 32.49], [-0.04, 3.29, 30.8], [0.89, 1.67, 29.1], [-0.03, 0.06, 52.5], [3.68, 3.28, 50.81], [5.54, 0.06, 49.11], [-1.9, 3.29, 45.79], [-0.04, 0.07, 44.1], [3.68, 3.29, 42.4], [-0.04, 0.07, 39.15], [-1.9, 3.29, 37.45], [-0.04, 0.07, 35.76], [-1.9, 3.29, 32.49], [-0.04, 0.07, 30.8], [-1.9, 3.29, 29.1], [2.76, 1.67, 52.5], [3.68, 0.06, 50.81], [2.75, 1.67, 49.11], [3.68, 0.07, 45.79], [2.75, 1.68, 44.1], [3.68, 0.07, 42.4], [2.75, 1.68, 39.15], [3.68, 0.07, 37.45], [2.75, 1.68, 35.76], [3.68, 0.07, 32.49], [2.75, 1.68, 30.8], [3.68, 0.07, 29.11]], "largest_force_eV_per_A": 0.057}, "run_times": ["structure search with the learned potential PET-MAD and D3 (75 atoms): 147 s on 16 vCPUs (AMD EPYC).", "r²SCAN+rVV10 potentials and edges of a bulk crystal in our DFT code, 2 runs (6 to 13 atoms): 6 to 11 s each on 16 vCPUs (AMD EPYC).", "HSE06 band edges of a bulk crystal in our DFT code, 2 runs (6 to 13 atoms): 15 to 22 s each on 16 vCPUs (AMD EPYC).", "r²SCAN+rVV10 relaxation of a slab in our DFT code, 3 runs (36 to 75 atoms): 45 to 264 s each on 16 vCPUs (AMD EPYC).", "r²SCAN+rVV10 single point of a slab in our DFT code, 3 runs (36 to 75 atoms): 36 to 296 s each on 16 vCPUs (AMD EPYC, Intel Xeon)."]}